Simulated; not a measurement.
{"formula": "Sr11Ca", "space_group": "P4/mmm", "property": "magnetic ground state among collinear orders", "method": {"name": "r²SCAN", "program": "dft", "known_error": "On metals with no moment on V to Ni or in an f shell in our tests, it told rightly whether a magnet has a net moment or is an antiferromagnet in 4 of 7, gave moments to 7 of 18 that have no magnetic order, and made weak magnets' moments several times too large. Its competing phases and elements may have used one too. Put on one zero, their energies agreed within 0.13 meV per atom in nine of ten, but about one magnetic run in fifty ended in another state."}, "notes": ["The moments are spins alone, and a site's is that within a sphere whose radius is about 0.4 of its atom's shortest bond.", "A label such as Sr1 counts that element's sites, in the structure's order."], "caution": "Some of these results are doubtful; see the notes after them.", "values": {"magnetic_order": "ferromagnetic", "kind_of_order_is_decided_in_this_method": false, "net_moment_μB_per_formula_unit": 2.18, "magnetisation_T": 0.038, "site_moments_μB": {"Sr1": 0.06, "Sr2": 0.05, "Sr3": 0.06, "Sr4": 0.06, "Sr5": 0.06, "Ca": 0.06}, "spin_polarisation_at_fermi_level_percent": -7, "list_of_orders": [{"order": "parallel spins", "energy_meV_per_magnetic_atom": 0}, {"order": "no moments", "energy_meV_per_magnetic_atom": 4.4}]}, "structure": {"cell": {"a": 6.088, "c": 18.098}, "sites": [["Sr", "1a", 0, 0, 0], ["Sr", "2e", 0, 0.5, 0.5], ["Sr", "2g", 0, 0, 0.3297], ["Sr", "2h", 0.5, 0.5, 0.3304], ["Sr", "4i", 0, 0.5, 0.1604], ["Ca", "1c", 0.5, 0.5, 0]], "relaxed_in": "r²SCAN", "starting_structure": "a guess, made by putting other elements into another crystal's structure, and relaxing or resizing it with learned potentials"}, "ground_state": {"method": "r²SCAN", "program": "dft", "energy_above_hull_meV_per_atom": 9}, "notes_on_the_results": {"notes": ["By their coarse meshes of k-points, the list's energies can be several meV off.", "The polarisation is averaged over about 0.1 eV, and is negative since it favours the minority spin.", "The magnetic order is undecided, since the lowest states are too close to rank with confidence. One of them has no moments, and the values are for another. DFT often gives a metal weak moments that the real one lacks, so this one's may not be real.", "This is the lowest state found from 11 collinear starts. The list's distances and energies, per Sr or Ca atom, are from rougher runs with fewer k-points, on the structure relaxed from parallel spins. With the two compared states relaxed and with the full k-points, the best other state lies 3.4 meV per Sr or Ca atom higher."]}}